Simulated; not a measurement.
{"reaction": "WF6 + SiHCl → W(SiHClF)F5", "what": "Insertion in the gas: SiHCl inserts into the W–F bond.", "about": "One reaction of two uncharged molecules in the gas. The first is a precursor for atomic layer or chemical vapour deposition, a fragment of one or the product of its earlier exchanges, and the other a co-reactant, etchant, by-product or radical that it may meet. Such reactions run where doses overlap, and are only analogues of those on a surface. The reaction was listed by rule, so the same pair may react faster in another way, and its molecules may never have been made. Each is taken as a monomer, though some, such as BH3 and many of Al's, dimerise. Formulas show which atoms are joined, and no multiple bonds.", "method": {"program": "PySCF 2.15.1, in Gaussian basis sets with density fitting. Elements beyond Kr have scalar-relativistic core potentials, and lighter ones no relativity.", "search": "The learned potential OrbMol-v2 searched each molecule's shapes, conformers and spins. It sought the path from random guesses with the bonds half made, and by drawing the free molecules together, and followed each saddle down on both sides. Isomers of one complex are taken to interconvert freely.", "structures": "The lowest few forms of each molecule and the lowest path's saddles were relaxed in ωB97X-D3(BJ), in def2-TZVP with def2-SVP on C and H. So were that path's intermediates, and the reactants' complex and the deepest one where the potential binds them by over 34 kJ/mol, in one whole spin. That functional also gave the harmonic vibrations (by finite differences), the dipoles, the Mayer bond orders and the Hirshfeld charges, whose free atoms are spherical, spin-restricted Hartree–Fock ones.", "energies": "Single points on those structures in def2-TZVPD, with no counterpoise correction. ωB97M-V is the main method, and each molecule has the spin that is lowest in it. Open shells are unrestricted, and so is a singlet saddle, pair's complex or molecule with a partly filled d shell, where ωB97X-D3(BJ) finds that lower. Those states were tested for stability only in that functional, from which the others start. The d⁰ molecules of Cr, Ru and Os were tested too, unless a doubt says otherwise, but are taken as open shells only where all four functionals prefer that by 8 kJ/mol or more, since exact exchange favours it. Other singlet molecules are restricted and untested. r²SCAN has no exact exchange, and usually puts barriers too low. Spin–orbit coupling is left out, but for the levels of free O, OH and halogen atoms, which are from separate first-order PBE0 runs in our DFT code.", "CCSD(T)": "On restricted Hartree–Fock orbitals with a frozen core, in def2-TZVPP, plus MP2's change on going to def2-QZVPP. It isn't extrapolated to a complete basis. Transition metals' outer s and p shells, and the d shells of Ga to Br and In to I, are correlated in these valence bases with no counterpoise correction, which overbinds their saddles and complexes (by up to 26 kJ/mol, or 39%, in a few tests in MP2).", "thermal_terms": "Ideal gases at 1 bar, of rigid rotors with unscaled harmonic vibrations, each in one conformer. The entropy of modes under about 100 cm⁻¹ is damped by Grimme's formula. All the methods share these terms.", "rates": "Transition-state theory from the free reactants over each saddle, with Eckart's tunnelling. That is in series with their meeting, as hard spheres 5 Å across, and with the products' parting, by detailed balance with such a meeting (or for a single product, with its falling apart at kT/h). They're forward rates, in the limit of high pressure, with any complex in a steady state. An error of 10 kJ/mol changes one eightfold at 300 °C. The shared entropies' error can be tenfold too, and isn't in the spread."}, "known_errors": ["Against measurements on small molecules, ωB97M-V missed three of our five marks. Its reaction enthalpies are off by 7 kJ/mol on average (8%) in 27 cases with no transition metal, which passed, and by 20 (24%) in 14 with one, which missed. Its 16 rates of abstraction are off threefold on average, which passed. Its 12 other rates are off twentyfold, and their changes between like cases by 106%, which missed. The worst are its only two of transition metals: Ti(NMe2)4 with NH3 is ten million times too slow, for no known reason, and Fe(CO)4 with H2, which changes spin, 20,000 times too fast. Its 20 activation energies are off by 7 kJ/mol (42%), which missed. In that order CCSD(T), which lacks that Ti case, is off by 6%, 16%, elevenfold, eightfold and 21%. Four more cases have no calculated rate. Nearly all the rates are of silanes and germanes, and none is of Mo, W, Ru, Rh or Ir, nor of an exchange between centres, a silylation, an addition to an oxo or a transfer of O.", "In 47 random cases with a rate, most of them small, a separate search from other random starts gave one over ten times higher in 1 (2%), by 300,000 times, and over ten times lower in 2.", "DFT refines only the potential's lowest saddle for a stage, unless that fails. "], "molecules": {"WF6": {"spin": "singlet", "reacting_bonds": ["W–F 1.84 Å, order 1.09"], "charges_e": ["W +0.99"], "dipole_D": 0.0, "symmetry_number": 24}, "SiHCl": {"spin": "singlet", "dipole_D": 1.05, "symmetry_number": 1}, "W(SiHClF)F5": {"spin": "singlet", "reacting_bonds": ["W–Si 2.55 Å, order 0.88", "Si–F 1.59 Å, order 1.15"], "charges_e": ["W +0.82", "Si +0.34"], "dipole_D": 1.37, "symmetry_number": 1}}, "the_parted_bond_in_the_product": "W–F 3.41 Å, order 0.02", "reaction_enthalpy_at_298_K_kJ_mol": {"ωB97M-V": -157.1, "PW6B95-D3(BJ)": -166.5, "PBE0-D3(BJ)": -171.1, "r²SCAN-D4": -166.9, "CCSD(T)": -164.4, "range": "14.0 kJ/mol, 8% of their mean size", "signs": "agree"}, "of_which_zero_point_kJ_mol": 11.2, "reaction_entropy_at_298_K_J_mol_K": -142.0, "ωB97M-V_reaction_free_energy_at_1_bar_kJ_mol": {"100 °C": -103.2, "200 °C": -87.7, "300 °C": -72.1, "400 °C": -56.6}, "paths": [{"whole_spin": "singlet", "tries": 192, "path": "The lowest found. A lower one may exist.", "stages": [{"saddle_between": "the reactants' complex and the product, by descents in DFT", "imaginary_mode_cm-1": "190i", "enthalpy_over_the_free_reactants_at_298_K_kJ_mol": {"ωB97M-V": 26.8, "PW6B95-D3(BJ)": 17.2, "PBE0-D3(BJ)": 18.0, "r²SCAN-D4": 11.7, "CCSD(T)": 31.2, "range": "19.5 kJ/mol, 93% of their mean size", "signs": "agree"}, "of_which_zero_point_kJ_mol": 5.0, "entropy_at_298_K_J_mol_K": -141.2, "parting": ["W–F 1.91 Å, order 0.81"], "forming": ["W–Si 3.30 Å, order 0.17", "Si–F 2.25 Å, order 0.19"], "charge_on_the_first_reactants_atoms_e": 0.08, "structure_Å": "W 0.00 0.00 0.00; F 1.20 -0.85 1.09; F 1.06 1.55 0.35; F -0.96 0.63 1.43; F -0.92 1.03 -1.20; F 0.69 -1.00 -1.38; F -1.27 -1.32 0.08; Si 2.19 1.92 -1.56; H 3.27 2.48 -0.67; Cl 1.22 3.70 -1.98"}], "lowest_complexes_found": [{"what": "an intermediate with both the old and the new bonds, off the path that was found", "enthalpy_over_the_free_reactants_at_298_K_kJ_mol": {"ωB97M-V": -42.9, "PW6B95-D3(BJ)": -55.7, "PBE0-D3(BJ)": -49.7, "r²SCAN-D4": -56.6, "range": "13.7 kJ/mol, 27% of their mean size", "signs": "agree"}, "entropy_at_298_K_J_mol_K": -153.4, "parting": ["W–F 2.18 Å, order 0.37"], "forming": ["W–Si 3.05 Å, order 0.24", "Si–F 1.76 Å, order 0.70"], "other_bonds_between_the_two": ["W–H 1.82 Å, order 0.54"], "charge_on_the_first_reactants_atoms_e": -0.08}]}], "rates": {"°C": [100, 200, 300, 400], "log10_rate_constant_cm3_per_molecule_and_s": {"ωB97M-V": [-17.7, -16.8, -16.2, -15.8], "PW6B95-D3(BJ)": [-16.3, -15.7, -15.3, -15.0], "PBE0-D3(BJ)": [-16.4, -15.8, -15.4, -15.1], "r²SCAN-D4": [-15.5, -15.1, -14.8, -14.6], "CCSD(T)": [-18.3, -17.3, -16.6, -16.1], "range": [2.8, 2.2, 1.8, 1.5]}, "ωB97M-V_log10_chance_per_collision": [-8.1, -7.3, -6.8, -6.4], "ωB97M-V_limited_at_300_°C_by": "a saddle", "ωB97M-V_tunnelling_factor_at_the_highest_saddle": [1.0, 1.0, 1.0, 1.0]}, "doubts": ["A single product has to lose its energy in collisions, so at a reactor's low pressure the rate can be far lower, or the product may fall apart in another way."], "run_times": ["search over shapes, conformers and spins, with the learned potential OrbMol-v2, 3 runs (3 to 10 atoms): 14 to 26 s each on 4 vCPUs (AMD EPYC, Intel Xeon).", "ωB97X-D3(BJ) relaxations and vibrations, and single points in four functionals, in PySCF (7 atoms): 278 s on 8 vCPUs (AMD EPYC).", "ωB97X-D3(BJ) relaxations and vibrations, and single points in four functionals, in PySCF (3 atoms): 33 s on 4 vCPUs (AMD EPYC).", "ωB97X-D3(BJ) relaxations and vibrations, and single points in four functionals, in PySCF (10 atoms): 1,703 s on 16 vCPUs (AMD EPYC).", "search for a reaction's path, with the learned potential OrbMol-v2, 2 runs (10 atoms): 209 to 305 s each on 16 vCPUs (AMD EPYC).", "ωB97X-D3(BJ) saddle search and vibrations, and single points in four functionals, in PySCF (10 atoms): 2,577 s on 16 vCPUs (AMD EPYC).", "ωB97X-D3(BJ) relaxation of a complex, its vibrations, and single points in four functionals, in PySCF (10 atoms): 782 s on 16 vCPUs (AMD EPYC).", "CCSD(T) in a triple-zeta basis, and MP2 in that and a quadruple-zeta one, in PySCF, 2 runs (10 atoms): 3,687 to 3,959 s each on 32 vCPUs (AMD EPYC).", "CCSD(T) in a triple-zeta basis, and MP2 in that and a quadruple-zeta one, in PySCF (7 atoms): 630 s on 16 vCPUs (AMD EPYC).", "CCSD(T) in a triple-zeta basis, and MP2 in that and a quadruple-zeta one, in PySCF (3 atoms): 40 s on 4 vCPUs (AMD EPYC)."]}